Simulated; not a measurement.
{"formula": "CsInP", "space_group": "C2/m", "property": "effective masses", "method": {"name": "r²SCAN+rVV10 without spin–orbit coupling or phonons, as the bare bands' conductivity masses, averaged over each edge's carriers at 300 K", "program": "The DFT code and BoltzTraP2 26.3.1", "known_error": "In our tests against HSE06 with spin–orbit coupling, r²SCAN's mean masses were 8% off for the electrons of 12 semiconductors and 13% off for the holes of nine, which were mostly too light."}, "notes": ["A carrier's mass is the harmonic mean over directions.", "The distance to the next band is the least at one k-point, among the states within 0.1 eV of the edge.", "Coordinates of k are in the reciprocal axes of the conventional cell."], "caution": "The crystal's structure or ground state is in some doubt; see the notes after the results.", "values": {"electron_mass_mₑ": 0.39, "electron_masses_by_direction_mₑ": {"along b": 0.19, "at 9° from [10−1]": 0.44, "at 10° from [101]": 3.4}, "electron_density_of_states_mass_mₑ": 1.0, "effective_density_of_conduction_states_at_300_K_per_cm3": 2.6e+19, "conduction_bottom_at": "near k = (0.16, 0, −0.29)", "distance_to_the_next_conduction_band_eV": 0.7, "hole_mass_mₑ": 0.98, "hole_masses_by_direction_mₑ": {"at 7° from a": 0.41, "along b": 2.3, "at 7° from the normal to the ab plane": 4.9}, "hole_density_of_states_mass_mₑ": 2.0, "effective_density_of_valence_states_at_300_K_per_cm3": 7.2e+19, "valence_top_at": "zone-boundary point k = (1, 0, −0.5)", "distance_to_the_next_valence_band_eV": 0.64}, "structure": {"cell": {"a": 11.31, "b": 4.27, "c": 8.246, "beta": 99.77}, "sites": [["Cs", "4i", 0.1177, 0, 0.3424], ["In", "4i", 0.377, 0, 0.0427], ["P", "4i", 0.1857, 0, 0.8029]], "relaxed_in": "r²SCAN+rVV10", "starting_structure": "a guess, made by putting other elements into another crystal's structure, and relaxing or resizing it with learned potentials"}, "ground_state": {"method": "r²SCAN+rVV10", "program": "dft", "energy_above_hull_meV_per_atom": 0, "magnetic_order": "none"}, "notes_on_the_results": {"notes": ["The remaining notes are on the crystal's structure and ground state.", "At its size, the gap in r²SCAN+rVV10 is typically 20 to 40% too narrow, by our tests, and can be under half the real one."]}, "run_times": {"this_property": ["r²SCAN+rVV10 single point with band energies, 2 runs (6 atoms, 120 k-points): 8 s (bands at 1 k-point) and 12 s (bands at 86 k-points) on 4 vCPUs (AMD EPYC).", "r²SCAN+rVV10 single point with band energies, 4 runs (6 atoms, 120 k-points): from 7 s (bands at 320 k-points) to 23 s (bands at 277 k-points) on 16 vCPUs, summing to 45 s.", "BoltzTraP2, band interpolation and Boltzmann transport (6 atoms, 2 bands, 581 irreducible k-points): 7 s on 4 vCPUs (AMD EPYC).", "Together these used 14 vCPU-minutes."]}}